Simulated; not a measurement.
{"formula": "MnCm6Si2S14", "space_group": "P3", "property": "altermagnetism and spin splitting", "method": {"name": "r²SCAN", "program": "dft", "known_error": "Its classing of a given order agreed with a second analysis for all 137 antiferromagnets in our tests, so it is as sure as the calculated order and structure."}, "notes": ["The values leave out spin–orbit coupling.", "The remaining notes are on the crystal's structure and ground state.", "Nearly all the compounds of Cm from which the hull is built are copies of like elements' compounds, so a missing competing phase is likelier than usual.", "r²SCAN can choose the wrong magnetic order, or give one to a crystal that really has none."], "caution": "The crystal's structure or ground state is in some doubt; see the notes after the results.", "structure": {"cell": {"a": 10.06, "c": 5.696}, "sites": [["Mn", "1a", 0, 0, 0.0067], ["Cm", "3d", 0.1254, 0.3571, 0.2434], ["Cm", "3d", 0.3568, 0.2312, 0.7374], ["Si", "1b", "1/3", "2/3", 0.6573], ["Si", "1c", "2/3", "1/3", 0.1492], ["S", "1b", "1/3", "2/3", 0.0246], ["S", "1c", "2/3", "1/3", 0.5171], ["S", "3d", 0.0882, 0.2472, 0.7707], ["S", "3d", 0.1105, 0.5877, 0.5119], ["S", "3d", 0.247, 0.1612, 0.2513], ["S", "3d", 0.5228, 0.1102, 0.0055]], "relaxed_in": "r²SCAN", "starting_structure": "a guess, made by putting other elements into another crystal's structure, with its cell estimated from like compounds, by learned potentials and a fit to DFT's volumes"}, "values": {"is_altermagnet": false, "largest_spin_moment_within_a_sphere_μB": 6.71}, "ground_state": {"method": "r²SCAN", "program": "dft", "energy_above_hull_meV_per_atom": 0, "magnetic_order": "antiferromagnetic"}, "notes_on_the_results": {"notes": ["In the calculated order, spins are opposed in all of the Cm1–Mn pairs at 3.43 Å and in all of the Cm2–Mn pairs at 3.51 Å. An element's sites are numbered as they come in the structure. The real crystal's pattern can be another.", "It isn't an altermagnet, since a translation takes one spin's atoms to the other's, which makes the two spins' bands the same at every k-point. None of the orders that were searched is one.", "The remaining notes are on the crystal's structure and ground state.", "Without a U, the gap in r²SCAN of a compound with moments on an open d shell can be several times too narrow."]}}